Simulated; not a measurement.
{"series": "Thermal ALD on Ru(0001) from Ru(CH2CHCH2)2(cod)", "what_changes": "the co-reactant", "about": "These values are gathered from the members' own records, and the series may have further members that aren't given here. A pair of members is compared in the methods that have both. The methods disagree on it if two put it in opposite orders, each by more than any stated margin, and it's otherwise too close to tell if one is within that margin. Signs are counted likewise. A percentage is null where the mean size is within the margin. Agreement between methods doesn't show that they're right.", "quantities": [{"quantity": "the lowest temperature at which the film grows, limited or not, in K", "methods_and_checks": ["Our own mean-field simulations of thermal ALD on one face of the film, every 25 °C from 50 to 650 °C, with rate constants from plane-wave DFT: rev-vdW-DF2's structures and vibrations, and each functional's single points. Doses are 10 Pa of the precursor for 2 s and 100 Pa of each co-reactant for 10 s. optB88-vdW is close kin to rev-vdW-DF2, and RPBE has no dispersion, which can give a molecule a false barrier to landing. The model has only the film's own surface and buries free carbon only where a quantity says so, so it can miss the decomposition that ends a real window. It assumes that by-products never return, so that an uphill cycle can run, that a dose of Si or B limits itself, and that just one layer of a compound film can react in a cycle, and mixes freely. It also assumes that H and a co-reactant's own species don't crowd the precursor's, though in DFT's layers they do. Many windows rest on that, so a note gives rev-vdW-DF2's value with shared crowding where it differs. Each cycle has its own list of steps, whose choice can change a carbon-bearing precursor's growth hundreds of times, and decide whether there is any. A full layer can jam, since a step's products need their whole size in it, which can give a false lack of growth. Growth can be very sensitive to those sizes: making one residue 7% smaller cut one cycle's a hundredfold, and giving fragments that differ only in H their own sizes, in place of one, moved some onsets by over 200 K, in several functionals alike. Growth counts as the film's where it's near its composition, the precursor doesn't go on depositing with its residues, and no one foreign solid stays favoured, with over one atom a nm² of its foreign elements on the face, through all the doses (in unlimited growth, the precursor's) of the last cycle, or of most of the last ones where they swing. One usually is after some dose, so a real film may be impure. Growth doesn't count as self-limited where a longer dose of the precursor, or of a co-reactant with Al or Zn, was found to raise the deposit steeply, to several layers. All four functionals put every checked deposition from a halide, a carbonyl or RuO4 too far uphill, by about half of its enthalpy's mean size, so a lack of growth, or etching, may be false even where they agree. This model missed our pass mark against published processes (70% of each outcome right, and temperatures within 50 K, better than guessing their median and 75% in order). So did an earlier version, whose cases guided its changes. It ran at its own doses, on flat faces, and is fitted to no case, but wasn't built blind to any. Growth counted, self-limited or not, at any temperature that the paper tried, unless one foreign solid stayed favoured. The figures are rev-vdW-DF2's. Its new cases are too few for a pass. Of 6 processes that grew the metal, it grew it in 3, but all of those are just old cases with one more dose. In 6 that grew an oxide or a nitride, it grew no metal, but nothing else either. For 7 precursors, its temperatures of decomposition were a mean 219 K from the published ones (42% of the absolute temperature; +162 K with its sign), or 120 K (23%; +40 K) if their carbon can become graphite, against 85 K for guessing their median. Many of the published ones are only upper bounds, and one is disputed. On the old cases, which are no test of the changes, it grew the metal in 19 of the 24 that did (RPBE in 4, and rev-vdW-DF2 in 2 if every adsorbate crowds every other), and wrongly in 3 of the 11 that didn't. It was off by 78 K (16%; +58 K) in 18 lowest reported temperatures of growth, against 47 K for guessing, and by 267 K (50%; +255 K) in 8 of decomposition, or 126 K (24%; +37 K) with graphite, against 86 K. Temperatures outside 50 to 650 °C count as those ends, and without graphite 9 of the 15 precursors didn't decompose below 650 °C. Most of the processes that grew the metal burn the ligands of Ru, Rh or Ir, and none confirms the model's growth from a chloride, or of a silicide or an aluminide. The model also missed our pass mark on published processes for Co, Cu, Ni, Pt, W and four nitrides, with no silicide or aluminide among them. They were listed beforehand, but the model was then changed after runs on closely related cycles, and a few weren't calculated. In rev-vdW-DF2 it grew the metal in 13 of 15 that did (7 if every adsorbate crowds every other, and 4 in RPBE), though two of those were only a Cu precursor's own decomposition. The count stayed at 13 until more of nitrogen's steps were added, which made it 14, but that came after these results had been seen, so the gain is no test. It grew the metal in just 2 of 12 more that had been set aside as poorer tests. It grew a conducting nitride in 2 of 10 that did, and only from 450 °C. Of 28 that gave an oxide, another nitride or nothing, it wrongly grew the conductor in 11 (4 with that crowding), and nothing in 14. With O₂ or O₃ as the only co-reactant, all 12 processes of Co, Cu, Ni and W really gave oxides, but it gave the metal in 7. It was off by a mean 122 K (23% of the absolute temperature; +89 K with its sign) in 11 lowest reported temperatures of growth, most of all on the nitrides, against 79 K for guessing their median. In 11 temperatures of decomposition, many only bounds and none on Cu or Ni, it was off by 264 K (51%; +264 K), or 135 K (26%; +84 K) with graphite, against 66 K. Those figures count as 650 °C the 2 that didn't grow below that, and the 7 that didn't decompose (1 with graphite)."], "members": [{"member": "(CH3)2NNH2", "note": "None up to 923 K in rev-vdW-DF2, r²SCAN+rVV10, optB88-vdW and RPBE. With shared crowding, 748 K. The cycles already deposit from 748 K in rev-vdW-DF2 (solid C), 798 K in r²SCAN+rVV10 (solid C) and 673 K in optB88-vdW (solid C), and only the favouring of that solid keeps this from counting. How much of it would form wasn't calculated. The precursor's carbon has no sink in the model's main runs, so any that stays shuts the face, and limits the growth by assumption. A lack of deposition by the precursor alone, or a window's upper end, is therefore no sign that it's stable. In the other limit, if its carbon can also become graphite with no barrier, which may be too easy, the precursor alone first goes on depositing at 350 °C in rev-vdW-DF2. Only bare C atoms and chains become graphite, so any other fragments can jam the face, and delay that by over 100 K."}, {"member": "(CH3)3CNH2", "note": "None up to 923 K in rev-vdW-DF2, r²SCAN+rVV10, optB88-vdW and RPBE. The precursor's carbon has no sink in the model's main runs, so any that stays shuts the face, and limits the growth by assumption. A lack of deposition by the precursor alone, or a window's upper end, is therefore no sign that it's stable. In the other limit, if its carbon can also become graphite with no barrier, which may be too easy, the precursor alone first goes on depositing at 350 °C in rev-vdW-DF2. Only bare C atoms and chains become graphite, so any other fragments can jam the face, and delay that by over 100 K."}, {"member": "CH3CH(CH3)OH", "note": "None up to 923 K in rev-vdW-DF2, r²SCAN+rVV10, optB88-vdW and RPBE. The precursor's carbon has no sink in the model's main runs, so any that stays shuts the face, and limits the growth by assumption. A lack of deposition by the precursor alone, or a window's upper end, is therefore no sign that it's stable. In the other limit, if its carbon can also become graphite with no barrier, which may be too easy, the precursor alone first goes on depositing at 350 °C in rev-vdW-DF2. Only bare C atoms and chains become graphite, so any other fragments can jam the face, and delay that by over 100 K."}, {"member": "CH3CH2I and then H2", "note": "None up to 923 K in rev-vdW-DF2, r²SCAN+rVV10, optB88-vdW and RPBE. The cycles already deposit from 723 K in rev-vdW-DF2 (solid C), 673 K in r²SCAN+rVV10 (solid C) and 673 K in optB88-vdW (solid C), and only the favouring of that solid keeps this from counting. How much of it would form wasn't calculated. The precursor's carbon has no sink in the model's main runs, so any that stays shuts the face, and limits the growth by assumption. A lack of deposition by the precursor alone, or a window's upper end, is therefore no sign that it's stable. In the other limit, if its carbon can also become graphite with no barrier, which may be too easy, the precursor alone first goes on depositing at 350 °C in rev-vdW-DF2. Only bare C atoms and chains become graphite, so any other fragments can jam the face, and delay that by over 100 K."}, {"member": "CH3CH2OH", "note": "None up to 923 K in rev-vdW-DF2, r²SCAN+rVV10, optB88-vdW and RPBE. The precursor's carbon has no sink in the model's main runs, so any that stays shuts the face, and limits the growth by assumption. A lack of deposition by the precursor alone, or a window's upper end, is therefore no sign that it's stable. In the other limit, if its carbon can also become graphite with no barrier, which may be too easy, the precursor alone first goes on depositing at 350 °C in rev-vdW-DF2. Only bare C atoms and chains become graphite, so any other fragments can jam the face, and delay that by over 100 K."}, {"member": "CH3OH", "note": "None up to 923 K in rev-vdW-DF2, r²SCAN+rVV10, optB88-vdW and RPBE. The precursor's carbon has no sink in the model's main runs, so any that stays shuts the face, and limits the growth by assumption. A lack of deposition by the precursor alone, or a window's upper end, is therefore no sign that it's stable. In the other limit, if its carbon can also become graphite with no barrier, which may be too easy, the precursor alone first goes on depositing at 350 °C in rev-vdW-DF2. Only bare C atoms and chains become graphite, so any other fragments can jam the face, and delay that by over 100 K."}, {"member": "H2", "note": "None up to 923 K in rev-vdW-DF2, r²SCAN+rVV10, optB88-vdW and RPBE. The cycles already deposit from 723 K in rev-vdW-DF2 (solid C), 673 K in r²SCAN+rVV10 (solid C) and 673 K in optB88-vdW (solid C), and only the favouring of that solid keeps this from counting. How much of it would form wasn't calculated. The precursor's carbon has no sink in the model's main runs, so any that stays shuts the face, and limits the growth by assumption. A lack of deposition by the precursor alone, or a window's upper end, is therefore no sign that it's stable. In the other limit, if its carbon can also become graphite with no barrier, which may be too easy, the precursor alone first goes on depositing at 350 °C in rev-vdW-DF2. Only bare C atoms and chains become graphite, so any other fragments can jam the face, and delay that by over 100 K."}, {"member": "H2O", "note": "None up to 923 K in RPBE. With shared crowding, none. The cycles already deposit from 598 K in optB88-vdW (solid RuO2), and only the favouring of that solid keeps this from counting. How much of it would form wasn't calculated. At 375 °C rev-vdW-DF2 favours solid C after Ru(CH2CHCH2)2(cod), by 0.53 eV an atom; and RuO2 after H2O, by 0.20 eV an atom. The model keeps such atoms on top, for another dose to remove, so a real film may be less pure, or that solid. The precursor's carbon has no sink in the model's main runs, so any that stays shuts the face, and limits the growth by assumption. A lack of deposition by the precursor alone, or a window's upper end, is therefore no sign that it's stable. In the other limit, if its carbon can also become graphite with no barrier, which may be too easy, the precursor alone first goes on depositing at 350 °C in rev-vdW-DF2. Only bare C atoms and chains become graphite, so any other fragments can jam the face, and delay that by over 100 K.", "rev-vdW-DF2": 598.0, "r²SCAN+rVV10": 648.0, "optB88-vdW": 673.0}, {"member": "HCHO", "note": "None up to 923 K in rev-vdW-DF2, r²SCAN+rVV10, optB88-vdW and RPBE. The cycles already deposit from 773 K in rev-vdW-DF2 (solid C), 823 K in r²SCAN+rVV10 (solid C) and 773 K in optB88-vdW (solid C), and only the favouring of that solid keeps this from counting. How much of it would form wasn't calculated. The precursor's carbon has no sink in the model's main runs, so any that stays shuts the face, and limits the growth by assumption. A lack of deposition by the precursor alone, or a window's upper end, is therefore no sign that it's stable. In the other limit, if its carbon can also become graphite with no barrier, which may be too easy, the precursor alone first goes on depositing at 350 °C in rev-vdW-DF2. Only bare C atoms and chains become graphite, so any other fragments can jam the face, and delay that by over 100 K."}, {"member": "HCOOH", "note": "None up to 923 K in RPBE. With shared crowding, none. The cycles already deposit from 648 K in rev-vdW-DF2 (solid C), 648 K in r²SCAN+rVV10 (solid C) and 623 K in optB88-vdW (solid C), and only the favouring of that solid keeps this from counting. How much of it would form wasn't calculated. At 400 °C rev-vdW-DF2 favours solid C after Ru(CH2CHCH2)2(cod), by 0.85 eV an atom. The model keeps such atoms on top, for another dose to remove, so a real film may be less pure, or that solid. The precursor's carbon has no sink in the model's main runs, so any that stays shuts the face, and limits the growth by assumption. A lack of deposition by the precursor alone, or a window's upper end, is therefore no sign that it's stable. In the other limit, if its carbon can also become graphite with no barrier, which may be too easy, the precursor alone first goes on depositing at 350 °C in rev-vdW-DF2. Only bare C atoms and chains become graphite, so any other fragments can jam the face, and delay that by over 100 K.", "rev-vdW-DF2": 673.0, "r²SCAN+rVV10": 723.0, "optB88-vdW": 673.0}, {"member": "HI and then H2", "note": "None up to 923 K in rev-vdW-DF2, r²SCAN+rVV10, optB88-vdW and RPBE. The cycles already deposit from 723 K in rev-vdW-DF2 (solid C), 673 K in r²SCAN+rVV10 (solid C) and 673 K in optB88-vdW (solid C), and only the favouring of that solid keeps this from counting. How much of it would form wasn't calculated. The precursor's carbon has no sink in the model's main runs, so any that stays shuts the face, and limits the growth by assumption. A lack of deposition by the precursor alone, or a window's upper end, is therefore no sign that it's stable. In the other limit, if its carbon can also become graphite with no barrier, which may be too easy, the precursor alone first goes on depositing at 350 °C in rev-vdW-DF2. Only bare C atoms and chains become graphite, so any other fragments can jam the face, and delay that by over 100 K."}, {"member": "N2H4", "note": "None up to 923 K in RPBE. With shared crowding, 823 K. The cycles already deposit from 623 K in rev-vdW-DF2 (solid C), and only the favouring of that solid keeps this from counting. How much of it would form wasn't calculated. At 400 °C rev-vdW-DF2 favours solid C after Ru(CH2CHCH2)2(cod), by 0.83 eV an atom. The model keeps such atoms on top, for another dose to remove, so a real film may be less pure, or that solid. The precursor's carbon has no sink in the model's main runs, so any that stays shuts the face, and limits the growth by assumption. A lack of deposition by the precursor alone, or a window's upper end, is therefore no sign that it's stable. In the other limit, if its carbon can also become graphite with no barrier, which may be too easy, the precursor alone first goes on depositing at 350 °C in rev-vdW-DF2. Only bare C atoms and chains become graphite, so any other fragments can jam the face, and delay that by over 100 K. At 325 °C in optB88-vdW the cycles don't settle, but swing, and their mean is given. Such swings need the model's uniform layer, and may not be real.", "rev-vdW-DF2": 648.0, "r²SCAN+rVV10": 673.0, "optB88-vdW": 623.0}, {"member": "N2O", "note": "None up to 923 K in RPBE. With shared crowding, none. The cycles already deposit from 573 K in rev-vdW-DF2 (solid C), 598 K in r²SCAN+rVV10 (solid C) and 573 K in optB88-vdW (solid C), and only the favouring of that solid keeps this from counting. How much of it would form wasn't calculated. At 375 °C rev-vdW-DF2 favours solid C after Ru(CH2CHCH2)2(cod), by 0.53 eV an atom; and RuO2 after N2O, by 0.06 eV an atom. The model keeps such atoms on top, for another dose to remove, so a real film may be less pure, or that solid. The precursor's carbon has no sink in the model's main runs, so any that stays shuts the face, and limits the growth by assumption. A lack of deposition by the precursor alone, or a window's upper end, is therefore no sign that it's stable. In the other limit, if its carbon can also become graphite with no barrier, which may be too easy, the precursor alone first goes on depositing at 350 °C in rev-vdW-DF2. Only bare C atoms and chains become graphite, so any other fragments can jam the face, and delay that by over 100 K. At 375 °C in optB88-vdW the cycles don't settle, but swing, and their mean is given. Such swings need the model's uniform layer, and may not be real.", "rev-vdW-DF2": 598.0, "r²SCAN+rVV10": 623.0, "optB88-vdW": 673.0}, {"member": "NH3", "note": "None up to 923 K in RPBE. With shared crowding, none. The cycles already deposit from 673 K in rev-vdW-DF2 (solid C), 698 K in r²SCAN+rVV10 (solid C) and 648 K in optB88-vdW (solid C), and only the favouring of that solid keeps this from counting. How much of it would form wasn't calculated. The precursor's carbon has no sink in the model's main runs, so any that stays shuts the face, and limits the growth by assumption. A lack of deposition by the precursor alone, or a window's upper end, is therefore no sign that it's stable. In the other limit, if its carbon can also become graphite with no barrier, which may be too easy, the precursor alone first goes on depositing at 350 °C in rev-vdW-DF2. Only bare C atoms and chains become graphite, so any other fragments can jam the face, and delay that by over 100 K. At 400 °C in r²SCAN+rVV10; 350 °C in optB88-vdW the cycles don't settle, but swing, and their mean is given. Such swings need the model's uniform layer, and may not be real.", "rev-vdW-DF2": 698.0, "r²SCAN+rVV10": 723.0, "optB88-vdW": 698.0}, {"member": "NH3 and then H2", "note": "None up to 923 K in RPBE. With shared crowding, none. The cycles already deposit from 648 K in rev-vdW-DF2 (solid C), 673 K in r²SCAN+rVV10 (solid C) and 648 K in optB88-vdW (solid C), and only the favouring of that solid keeps this from counting. How much of it would form wasn't calculated. The precursor's carbon has no sink in the model's main runs, so any that stays shuts the face, and limits the growth by assumption. A lack of deposition by the precursor alone, or a window's upper end, is therefore no sign that it's stable. In the other limit, if its carbon can also become graphite with no barrier, which may be too easy, the precursor alone first goes on depositing at 350 °C in rev-vdW-DF2. Only bare C atoms and chains become graphite, so any other fragments can jam the face, and delay that by over 100 K.", "rev-vdW-DF2": 698.0, "r²SCAN+rVV10": 698.0, "optB88-vdW": 698.0}, {"member": "O2", "note": "None up to 923 K in RPBE. With shared crowding, none. The cycles already deposit from 648 K in rev-vdW-DF2 (solid C), 723 K in r²SCAN+rVV10 (solid RuO2) and 673 K in optB88-vdW (solid C), and only the favouring of that solid keeps this from counting. How much of it would form wasn't calculated. At 400 °C rev-vdW-DF2 favours solid C after Ru(CH2CHCH2)2(cod), by 0.53 eV an atom; and RuO2 after O2, by 0.59 eV an atom. The model keeps such atoms on top, for another dose to remove, so a real film may be less pure, or that solid. The precursor's carbon has no sink in the model's main runs, so any that stays shuts the face, and limits the growth by assumption. A lack of deposition by the precursor alone, or a window's upper end, is therefore no sign that it's stable. In the other limit, if its carbon can also become graphite with no barrier, which may be too easy, the precursor alone first goes on depositing at 350 °C in rev-vdW-DF2. Only bare C atoms and chains become graphite, so any other fragments can jam the face, and delay that by over 100 K. RuO2 leaves as fast as its vapour pressure in the model allows at 500 °C in RPBE. That rate is an upper bound, and the pressure can be several powers of ten off, so any etching, onset or end of growth there is unsure. At 350 to 375 °C in rev-vdW-DF2; 400 °C in optB88-vdW the cycles don't settle, but swing, and their mean is given. Such swings need the model's uniform layer, and may not be real. Up to 400 °C the film is etched as RuO4 in only some functionals (350 to 400 °C in RPBE), so that may be their error.", "rev-vdW-DF2": 673.0, "r²SCAN+rVV10": 748.0, "optB88-vdW": 698.0}, {"member": "O2 and then CH3OH", "note": "None up to 923 K in RPBE. With shared crowding, none. At 300 °C rev-vdW-DF2 favours solid C after Ru(CH2CHCH2)2(cod), by 0.77 eV an atom; and RuO2 after O2, by 0.68 eV an atom; and C after CH3OH, by 0.32 eV an atom. The model keeps such atoms on top, for another dose to remove, so a real film may be less pure, or that solid. The precursor's carbon has no sink in the model's main runs, so any that stays shuts the face, and limits the growth by assumption. A lack of deposition by the precursor alone, or a window's upper end, is therefore no sign that it's stable. In the other limit, if its carbon can also become graphite with no barrier, which may be too easy, the precursor alone first goes on depositing at 350 °C in rev-vdW-DF2. Only bare C atoms and chains become graphite, so any other fragments can jam the face, and delay that by over 100 K. RuO2 leaves as fast as its vapour pressure in the model allows at 500 °C in RPBE. That rate is an upper bound, and the pressure can be several powers of ten off, so any etching, onset or end of growth there is unsure. At 300 °C in optB88-vdW the cycles don't settle, but swing, and their mean is given. Such swings need the model's uniform layer, and may not be real. Up to 400 °C the film is etched as RuO4 in only some functionals (325 to 400 °C in RPBE), so that may be their error.", "rev-vdW-DF2": 473.0, "r²SCAN+rVV10": 498.0, "optB88-vdW": 473.0}, {"member": "O2 and then H2", "note": "None up to 923 K in RPBE. With shared crowding, 923 K. At 300 °C rev-vdW-DF2 favours solid C after Ru(CH2CHCH2)2(cod), by 0.76 eV an atom; and RuO2 after O2, by 0.68 eV an atom. The model keeps such atoms on top, for another dose to remove, so a real film may be less pure, or that solid. The precursor's carbon has no sink in the model's main runs, so any that stays shuts the face, and limits the growth by assumption. A lack of deposition by the precursor alone, or a window's upper end, is therefore no sign that it's stable. In the other limit, if its carbon can also become graphite with no barrier, which may be too easy, the precursor alone first goes on depositing at 350 °C in rev-vdW-DF2. Only bare C atoms and chains become graphite, so any other fragments can jam the face, and delay that by over 100 K. RuO2 leaves as fast as its vapour pressure in the model allows at 500 °C in RPBE. That rate is an upper bound, and the pressure can be several powers of ten off, so any etching, onset or end of growth there is unsure. At 300 °C in optB88-vdW the cycles don't settle, but swing, and their mean is given. Such swings need the model's uniform layer, and may not be real. Up to 400 °C the film is etched as RuO4 in only some functionals (350 to 400 °C in RPBE), so that may be their error.", "rev-vdW-DF2": 473.0, "r²SCAN+rVV10": 473.0, "optB88-vdW": 473.0}, {"member": "O2 and then NH3", "note": "None up to 923 K in RPBE. With shared crowding, 773 K. The cycles already deposit from 648 K in optB88-vdW (solid RuO2), and only the favouring of that solid keeps this from counting. How much of it would form wasn't calculated. At 400 °C rev-vdW-DF2 favours solid C after Ru(CH2CHCH2)2(cod), by 0.53 eV an atom; and RuO2 after O2, by 0.59 eV an atom; and RuO2 after NH3, by 0.32 eV an atom. The model keeps such atoms on top, for another dose to remove, so a real film may be less pure, or that solid. The precursor's carbon has no sink in the model's main runs, so any that stays shuts the face, and limits the growth by assumption. A lack of deposition by the precursor alone, or a window's upper end, is therefore no sign that it's stable. In the other limit, if its carbon can also become graphite with no barrier, which may be too easy, the precursor alone first goes on depositing at 350 °C in rev-vdW-DF2. Only bare C atoms and chains become graphite, so any other fragments can jam the face, and delay that by over 100 K. RuO2 leaves as fast as its vapour pressure in the model allows at 500 °C in RPBE. That rate is an upper bound, and the pressure can be several powers of ten off, so any etching, onset or end of growth there is unsure. At 225 and 375 °C in rev-vdW-DF2; 450 °C in r²SCAN+rVV10; 375 to 400 °C in optB88-vdW the cycles don't settle, but swing, and their mean is given. Such swings need the model's uniform layer, and may not be real. Up to 400 °C the film is etched as RuO4 in only some functionals (350 to 400 °C in RPBE), so that may be their error.", "rev-vdW-DF2": 498.0, "r²SCAN+rVV10": 723.0, "optB88-vdW": 698.0}, {"member": "O3", "note": "None up to 923 K in RPBE. With shared crowding, none. The cycles already deposit from 648 K in rev-vdW-DF2 (solid RuO2), 723 K in r²SCAN+rVV10 (solid RuO2) and 673 K in optB88-vdW (solid RuO2), and only the favouring of that solid keeps this from counting. How much of it would form wasn't calculated. At 400 °C rev-vdW-DF2 favours solid C after Ru(CH2CHCH2)2(cod), by 0.53 eV an atom; and RuO2 after O3, by 0.73 eV an atom. The model keeps such atoms on top, for another dose to remove, so a real film may be less pure, or that solid. The precursor's carbon has no sink in the model's main runs, so any that stays shuts the face, and limits the growth by assumption. A lack of deposition by the precursor alone, or a window's upper end, is therefore no sign that it's stable. In the other limit, if its carbon can also become graphite with no barrier, which may be too easy, the precursor alone first goes on depositing at 350 °C in rev-vdW-DF2. Only bare C atoms and chains become graphite, so any other fragments can jam the face, and delay that by over 100 K. At 350 to 375 °C in rev-vdW-DF2; 400 °C in optB88-vdW the cycles don't settle, but swing, and their mean is given. Such swings need the model's uniform layer, and may not be real. Up to 400 °C the film is etched as RuO4 in only some functionals (350 to 400 °C in RPBE), so that may be their error.", "rev-vdW-DF2": 673.0, "r²SCAN+rVV10": 748.0, "optB88-vdW": 698.0}, {"member": "O3 and then H2", "note": "None up to 923 K in RPBE. With shared crowding, none. At 300 °C rev-vdW-DF2 favours solid C after Ru(CH2CHCH2)2(cod), by 0.76 eV an atom; and RuO2 after O3, by 0.80 eV an atom. The model keeps such atoms on top, for another dose to remove, so a real film may be less pure, or that solid. The precursor's carbon has no sink in the model's main runs, so any that stays shuts the face, and limits the growth by assumption. A lack of deposition by the precursor alone, or a window's upper end, is therefore no sign that it's stable. In the other limit, if its carbon can also become graphite with no barrier, which may be too easy, the precursor alone first goes on depositing at 350 °C in rev-vdW-DF2. Only bare C atoms and chains become graphite, so any other fragments can jam the face, and delay that by over 100 K. At 300 °C in optB88-vdW the cycles don't settle, but swing, and their mean is given. Such swings need the model's uniform layer, and may not be real. Up to 400 °C the film is etched as RuO4 in only some functionals (350 to 400 °C in RPBE), so that may be their error.", "rev-vdW-DF2": 473.0, "r²SCAN+rVV10": 473.0, "optB88-vdW": 473.0}, {"member": "chd", "note": "None up to 923 K in rev-vdW-DF2, r²SCAN+rVV10, optB88-vdW and RPBE. The precursor's carbon has no sink in the model's main runs, so any that stays shuts the face, and limits the growth by assumption. A lack of deposition by the precursor alone, or a window's upper end, is therefore no sign that it's stable. In the other limit, if its carbon can also become graphite with no barrier, which may be too easy, the precursor alone first goes on depositing at 350 °C in rev-vdW-DF2. Only bare C atoms and chains become graphite, so any other fragments can jam the face, and delay that by over 100 K."}], "agreement": {"margin": 25.0, "all methods": {"on_each_member's_sign": {"agree": 12, "disagree": 0}, "on_each_pair's_order": {"agree": 25, "disagree": 5, "too_close_to_tell": 36}}, "r²SCAN+rVV10 against rev-vdW-DF2": {"on_each_member's_sign": {"agree": 12, "disagree": 0}, "on_each_pair's_order": {"agree": 36, "disagree": 3, "too_close_to_tell": 27}, "mean_difference": 47.9, "mean_absolute_difference_as_percent_of_the_mean_size": 8.0, "mean_absolute_difference_in_changes_between_members_as_percent_of_their_mean_size": 55.0}, "optB88-vdW against rev-vdW-DF2": {"on_each_member's_sign": {"agree": 12, "disagree": 0}, "on_each_pair's_order": {"agree": 26, "disagree": 3, "too_close_to_tell": 37}, "mean_difference": 31.2, "mean_absolute_difference_as_percent_of_the_mean_size": 5.9, "mean_absolute_difference_in_changes_between_members_as_percent_of_their_mean_size": 55.0}}}, {"quantity": "the width of the film's window of self-limited growth up to 400 °C, in K (25 for each temperature in it)", "methods_and_checks": ["Our own mean-field simulations of thermal ALD on one face of the film, every 25 °C from 50 to 650 °C, with rate constants from plane-wave DFT: rev-vdW-DF2's structures and vibrations, and each functional's single points. Doses are 10 Pa of the precursor for 2 s and 100 Pa of each co-reactant for 10 s. optB88-vdW is close kin to rev-vdW-DF2, and RPBE has no dispersion, which can give a molecule a false barrier to landing. The model has only the film's own surface and buries free carbon only where a quantity says so, so it can miss the decomposition that ends a real window. It assumes that by-products never return, so that an uphill cycle can run, that a dose of Si or B limits itself, and that just one layer of a compound film can react in a cycle, and mixes freely. It also assumes that H and a co-reactant's own species don't crowd the precursor's, though in DFT's layers they do. Many windows rest on that, so a note gives rev-vdW-DF2's value with shared crowding where it differs. Each cycle has its own list of steps, whose choice can change a carbon-bearing precursor's growth hundreds of times, and decide whether there is any. A full layer can jam, since a step's products need their whole size in it, which can give a false lack of growth. Growth can be very sensitive to those sizes: making one residue 7% smaller cut one cycle's a hundredfold, and giving fragments that differ only in H their own sizes, in place of one, moved some onsets by over 200 K, in several functionals alike. Growth counts as the film's where it's near its composition, the precursor doesn't go on depositing with its residues, and no one foreign solid stays favoured, with over one atom a nm² of its foreign elements on the face, through all the doses (in unlimited growth, the precursor's) of the last cycle, or of most of the last ones where they swing. One usually is after some dose, so a real film may be impure. Growth doesn't count as self-limited where a longer dose of the precursor, or of a co-reactant with Al or Zn, was found to raise the deposit steeply, to several layers. All four functionals put every checked deposition from a halide, a carbonyl or RuO4 too far uphill, by about half of its enthalpy's mean size, so a lack of growth, or etching, may be false even where they agree. This model missed our pass mark against published processes (70% of each outcome right, and temperatures within 50 K, better than guessing their median and 75% in order). So did an earlier version, whose cases guided its changes. It ran at its own doses, on flat faces, and is fitted to no case, but wasn't built blind to any. Growth counted, self-limited or not, at any temperature that the paper tried, unless one foreign solid stayed favoured. The figures are rev-vdW-DF2's. Its new cases are too few for a pass. Of 6 processes that grew the metal, it grew it in 3, but all of those are just old cases with one more dose. In 6 that grew an oxide or a nitride, it grew no metal, but nothing else either. For 7 precursors, its temperatures of decomposition were a mean 219 K from the published ones (42% of the absolute temperature; +162 K with its sign), or 120 K (23%; +40 K) if their carbon can become graphite, against 85 K for guessing their median. Many of the published ones are only upper bounds, and one is disputed. On the old cases, which are no test of the changes, it grew the metal in 19 of the 24 that did (RPBE in 4, and rev-vdW-DF2 in 2 if every adsorbate crowds every other), and wrongly in 3 of the 11 that didn't. It was off by 78 K (16%; +58 K) in 18 lowest reported temperatures of growth, against 47 K for guessing, and by 267 K (50%; +255 K) in 8 of decomposition, or 126 K (24%; +37 K) with graphite, against 86 K. Temperatures outside 50 to 650 °C count as those ends, and without graphite 9 of the 15 precursors didn't decompose below 650 °C. Most of the processes that grew the metal burn the ligands of Ru, Rh or Ir, and none confirms the model's growth from a chloride, or of a silicide or an aluminide. The model also missed our pass mark on published processes for Co, Cu, Ni, Pt, W and four nitrides, with no silicide or aluminide among them. They were listed beforehand, but the model was then changed after runs on closely related cycles, and a few weren't calculated. In rev-vdW-DF2 it grew the metal in 13 of 15 that did (7 if every adsorbate crowds every other, and 4 in RPBE), though two of those were only a Cu precursor's own decomposition. The count stayed at 13 until more of nitrogen's steps were added, which made it 14, but that came after these results had been seen, so the gain is no test. It grew the metal in just 2 of 12 more that had been set aside as poorer tests. It grew a conducting nitride in 2 of 10 that did, and only from 450 °C. Of 28 that gave an oxide, another nitride or nothing, it wrongly grew the conductor in 11 (4 with that crowding), and nothing in 14. With O₂ or O₃ as the only co-reactant, all 12 processes of Co, Cu, Ni and W really gave oxides, but it gave the metal in 7. It was off by a mean 122 K (23% of the absolute temperature; +89 K with its sign) in 11 lowest reported temperatures of growth, most of all on the nitrides, against 79 K for guessing their median. In 11 temperatures of decomposition, many only bounds and none on Cu or Ni, it was off by 264 K (51%; +264 K), or 135 K (26%; +84 K) with graphite, against 66 K. Those figures count as 650 °C the 2 that didn't grow below that, and the 7 that didn't decompose (1 with graphite)."], "members": [{"member": "(CH3)2NNH2", "note": "The precursor's carbon has no sink in the model's main runs, so any that stays shuts the face, and limits the growth by assumption. A lack of deposition by the precursor alone, or a window's upper end, is therefore no sign that it's stable. In the other limit, if its carbon can also become graphite with no barrier, which may be too easy, the precursor alone first goes on depositing at 350 °C in rev-vdW-DF2. Only bare C atoms and chains become graphite, so any other fragments can jam the face, and delay that by over 100 K.", "rev-vdW-DF2": 0.0, "r²SCAN+rVV10": 0.0, "optB88-vdW": 0.0, "RPBE": 0.0}, {"member": "(CH3)3CNH2", "note": "The precursor's carbon has no sink in the model's main runs, so any that stays shuts the face, and limits the growth by assumption. A lack of deposition by the precursor alone, or a window's upper end, is therefore no sign that it's stable. In the other limit, if its carbon can also become graphite with no barrier, which may be too easy, the precursor alone first goes on depositing at 350 °C in rev-vdW-DF2. Only bare C atoms and chains become graphite, so any other fragments can jam the face, and delay that by over 100 K.", "rev-vdW-DF2": 0.0, "r²SCAN+rVV10": 0.0, "optB88-vdW": 0.0, "RPBE": 0.0}, {"member": "CH3CH(CH3)OH", "note": "The precursor's carbon has no sink in the model's main runs, so any that stays shuts the face, and limits the growth by assumption. A lack of deposition by the precursor alone, or a window's upper end, is therefore no sign that it's stable. In the other limit, if its carbon can also become graphite with no barrier, which may be too easy, the precursor alone first goes on depositing at 350 °C in rev-vdW-DF2. Only bare C atoms and chains become graphite, so any other fragments can jam the face, and delay that by over 100 K.", "rev-vdW-DF2": 0.0, "r²SCAN+rVV10": 0.0, "optB88-vdW": 0.0, "RPBE": 0.0}, {"member": "CH3CH2I and then H2", "note": "The precursor's carbon has no sink in the model's main runs, so any that stays shuts the face, and limits the growth by assumption. A lack of deposition by the precursor alone, or a window's upper end, is therefore no sign that it's stable. In the other limit, if its carbon can also become graphite with no barrier, which may be too easy, the precursor alone first goes on depositing at 350 °C in rev-vdW-DF2. Only bare C atoms and chains become graphite, so any other fragments can jam the face, and delay that by over 100 K.", "rev-vdW-DF2": 0.0, "r²SCAN+rVV10": 0.0, "optB88-vdW": 0.0, "RPBE": 0.0}, {"member": "CH3CH2OH", "note": "The precursor's carbon has no sink in the model's main runs, so any that stays shuts the face, and limits the growth by assumption. A lack of deposition by the precursor alone, or a window's upper end, is therefore no sign that it's stable. In the other limit, if its carbon can also become graphite with no barrier, which may be too easy, the precursor alone first goes on depositing at 350 °C in rev-vdW-DF2. Only bare C atoms and chains become graphite, so any other fragments can jam the face, and delay that by over 100 K.", "rev-vdW-DF2": 0.0, "r²SCAN+rVV10": 0.0, "optB88-vdW": 0.0, "RPBE": 0.0}, {"member": "CH3OH", "note": "The precursor's carbon has no sink in the model's main runs, so any that stays shuts the face, and limits the growth by assumption. A lack of deposition by the precursor alone, or a window's upper end, is therefore no sign that it's stable. In the other limit, if its carbon can also become graphite with no barrier, which may be too easy, the precursor alone first goes on depositing at 350 °C in rev-vdW-DF2. Only bare C atoms and chains become graphite, so any other fragments can jam the face, and delay that by over 100 K.", "rev-vdW-DF2": 0.0, "r²SCAN+rVV10": 0.0, "optB88-vdW": 0.0, "RPBE": 0.0}, {"member": "H2", "note": "The precursor's carbon has no sink in the model's main runs, so any that stays shuts the face, and limits the growth by assumption. A lack of deposition by the precursor alone, or a window's upper end, is therefore no sign that it's stable. In the other limit, if its carbon can also become graphite with no barrier, which may be too easy, the precursor alone first goes on depositing at 350 °C in rev-vdW-DF2. Only bare C atoms and chains become graphite, so any other fragments can jam the face, and delay that by over 100 K.", "rev-vdW-DF2": 0.0, "r²SCAN+rVV10": 0.0, "optB88-vdW": 0.0, "RPBE": 0.0}, {"member": "H2O", "note": "With shared crowding, 0 K. The precursor's own deposition leaves 25 K of rev-vdW-DF2's window if its carbon can also become graphite with no barrier. At 375 °C rev-vdW-DF2 favours solid C after Ru(CH2CHCH2)2(cod), by 0.53 eV an atom; and RuO2 after H2O, by 0.20 eV an atom. The model keeps such atoms on top, for another dose to remove, so a real film may be less pure, or that solid. The precursor's carbon has no sink in the model's main runs, so any that stays shuts the face, and limits the growth by assumption. A lack of deposition by the precursor alone, or a window's upper end, is therefore no sign that it's stable. In the other limit, if its carbon can also become graphite with no barrier, which may be too easy, the precursor alone first goes on depositing at 350 °C in rev-vdW-DF2. Only bare C atoms and chains become graphite, so any other fragments can jam the face, and delay that by over 100 K.", "rev-vdW-DF2": 100.0, "r²SCAN+rVV10": 50.0, "optB88-vdW": 25.0, "RPBE": 0.0}, {"member": "HCHO", "note": "The precursor's carbon has no sink in the model's main runs, so any that stays shuts the face, and limits the growth by assumption. A lack of deposition by the precursor alone, or a window's upper end, is therefore no sign that it's stable. In the other limit, if its carbon can also become graphite with no barrier, which may be too easy, the precursor alone first goes on depositing at 350 °C in rev-vdW-DF2. Only bare C atoms and chains become graphite, so any other fragments can jam the face, and delay that by over 100 K.", "rev-vdW-DF2": 0.0, "r²SCAN+rVV10": 0.0, "optB88-vdW": 0.0, "RPBE": 0.0}, {"member": "HCOOH", "note": "With shared crowding, 0 K. The precursor's own deposition leaves 0 K of rev-vdW-DF2's window if its carbon can also become graphite with no barrier. At 400 °C rev-vdW-DF2 favours solid C after Ru(CH2CHCH2)2(cod), by 0.85 eV an atom. The model keeps such atoms on top, for another dose to remove, so a real film may be less pure, or that solid. The precursor's carbon has no sink in the model's main runs, so any that stays shuts the face, and limits the growth by assumption. A lack of deposition by the precursor alone, or a window's upper end, is therefore no sign that it's stable. In the other limit, if its carbon can also become graphite with no barrier, which may be too easy, the precursor alone first goes on depositing at 350 °C in rev-vdW-DF2. Only bare C atoms and chains become graphite, so any other fragments can jam the face, and delay that by over 100 K.", "rev-vdW-DF2": 25.0, "r²SCAN+rVV10": 0.0, "optB88-vdW": 25.0, "RPBE": 0.0}, {"member": "HI and then H2", "note": "The precursor's carbon has no sink in the model's main runs, so any that stays shuts the face, and limits the growth by assumption. A lack of deposition by the precursor alone, or a window's upper end, is therefore no sign that it's stable. In the other limit, if its carbon can also become graphite with no barrier, which may be too easy, the precursor alone first goes on depositing at 350 °C in rev-vdW-DF2. Only bare C atoms and chains become graphite, so any other fragments can jam the face, and delay that by over 100 K.", "rev-vdW-DF2": 0.0, "r²SCAN+rVV10": 0.0, "optB88-vdW": 0.0, "RPBE": 0.0}, {"member": "N2H4", "note": "With shared crowding, 0 K. The precursor's own deposition leaves 0 K of rev-vdW-DF2's window if its carbon can also become graphite with no barrier. At 400 °C rev-vdW-DF2 favours solid C after Ru(CH2CHCH2)2(cod), by 0.83 eV an atom. The model keeps such atoms on top, for another dose to remove, so a real film may be less pure, or that solid. The precursor's carbon has no sink in the model's main runs, so any that stays shuts the face, and limits the growth by assumption. A lack of deposition by the precursor alone, or a window's upper end, is therefore no sign that it's stable. In the other limit, if its carbon can also become graphite with no barrier, which may be too easy, the precursor alone first goes on depositing at 350 °C in rev-vdW-DF2. Only bare C atoms and chains become graphite, so any other fragments can jam the face, and delay that by over 100 K. At 325 °C in optB88-vdW the cycles don't settle, but swing, and their mean is given. Such swings need the model's uniform layer, and may not be real.", "rev-vdW-DF2": 50.0, "r²SCAN+rVV10": 25.0, "optB88-vdW": 75.0, "RPBE": 0.0}, {"member": "N2O", "note": "With shared crowding, 0 K. The precursor's own deposition leaves 25 K of rev-vdW-DF2's window if its carbon can also become graphite with no barrier. At 375 °C rev-vdW-DF2 favours solid C after Ru(CH2CHCH2)2(cod), by 0.53 eV an atom; and RuO2 after N2O, by 0.06 eV an atom. The model keeps such atoms on top, for another dose to remove, so a real film may be less pure, or that solid. The precursor's carbon has no sink in the model's main runs, so any that stays shuts the face, and limits the growth by assumption. A lack of deposition by the precursor alone, or a window's upper end, is therefore no sign that it's stable. In the other limit, if its carbon can also become graphite with no barrier, which may be too easy, the precursor alone first goes on depositing at 350 °C in rev-vdW-DF2. Only bare C atoms and chains become graphite, so any other fragments can jam the face, and delay that by over 100 K. At 375 °C in optB88-vdW the cycles don't settle, but swing, and their mean is given. Such swings need the model's uniform layer, and may not be real.", "rev-vdW-DF2": 100.0, "r²SCAN+rVV10": 75.0, "optB88-vdW": 25.0, "RPBE": 0.0}, {"member": "NH3", "note": "The precursor's carbon has no sink in the model's main runs, so any that stays shuts the face, and limits the growth by assumption. A lack of deposition by the precursor alone, or a window's upper end, is therefore no sign that it's stable. In the other limit, if its carbon can also become graphite with no barrier, which may be too easy, the precursor alone first goes on depositing at 350 °C in rev-vdW-DF2. Only bare C atoms and chains become graphite, so any other fragments can jam the face, and delay that by over 100 K. At 400 °C in r²SCAN+rVV10; 350 °C in optB88-vdW the cycles don't settle, but swing, and their mean is given. Such swings need the model's uniform layer, and may not be real.", "rev-vdW-DF2": 0.0, "r²SCAN+rVV10": 0.0, "optB88-vdW": 0.0, "RPBE": 0.0}, {"member": "NH3 and then H2", "note": "The precursor's carbon has no sink in the model's main runs, so any that stays shuts the face, and limits the growth by assumption. A lack of deposition by the precursor alone, or a window's upper end, is therefore no sign that it's stable. In the other limit, if its carbon can also become graphite with no barrier, which may be too easy, the precursor alone first goes on depositing at 350 °C in rev-vdW-DF2. Only bare C atoms and chains become graphite, so any other fragments can jam the face, and delay that by over 100 K.", "rev-vdW-DF2": 0.0, "r²SCAN+rVV10": 0.0, "optB88-vdW": 0.0, "RPBE": 0.0}, {"member": "O2", "note": "With shared crowding, 0 K. The precursor's own deposition leaves 0 K of rev-vdW-DF2's window if its carbon can also become graphite with no barrier. At 400 °C rev-vdW-DF2 favours solid C after Ru(CH2CHCH2)2(cod), by 0.53 eV an atom; and RuO2 after O2, by 0.59 eV an atom. The model keeps such atoms on top, for another dose to remove, so a real film may be less pure, or that solid. The precursor's carbon has no sink in the model's main runs, so any that stays shuts the face, and limits the growth by assumption. A lack of deposition by the precursor alone, or a window's upper end, is therefore no sign that it's stable. In the other limit, if its carbon can also become graphite with no barrier, which may be too easy, the precursor alone first goes on depositing at 350 °C in rev-vdW-DF2. Only bare C atoms and chains become graphite, so any other fragments can jam the face, and delay that by over 100 K. RuO2 leaves as fast as its vapour pressure in the model allows at 500 °C in RPBE. That rate is an upper bound, and the pressure can be several powers of ten off, so any etching, onset or end of growth there is unsure. At 350 to 375 °C in rev-vdW-DF2; 400 °C in optB88-vdW the cycles don't settle, but swing, and their mean is given. Such swings need the model's uniform layer, and may not be real. Up to 400 °C the film is etched as RuO4 in only some functionals (350 to 400 °C in RPBE), so that may be their error.", "rev-vdW-DF2": 25.0, "r²SCAN+rVV10": 0.0, "optB88-vdW": 0.0, "RPBE": 0.0}, {"member": "O2 and then CH3OH", "note": "With shared crowding, 0 K. The precursor's own deposition leaves 150 K of rev-vdW-DF2's window if its carbon can also become graphite with no barrier. At 300 °C rev-vdW-DF2 favours solid C after Ru(CH2CHCH2)2(cod), by 0.77 eV an atom; and RuO2 after O2, by 0.68 eV an atom; and C after CH3OH, by 0.32 eV an atom. The model keeps such atoms on top, for another dose to remove, so a real film may be less pure, or that solid. The precursor's carbon has no sink in the model's main runs, so any that stays shuts the face, and limits the growth by assumption. A lack of deposition by the precursor alone, or a window's upper end, is therefore no sign that it's stable. In the other limit, if its carbon can also become graphite with no barrier, which may be too easy, the precursor alone first goes on depositing at 350 °C in rev-vdW-DF2. Only bare C atoms and chains become graphite, so any other fragments can jam the face, and delay that by over 100 K. RuO2 leaves as fast as its vapour pressure in the model allows at 500 °C in RPBE. That rate is an upper bound, and the pressure can be several powers of ten off, so any etching, onset or end of growth there is unsure. At 300 °C in optB88-vdW the cycles don't settle, but swing, and their mean is given. Such swings need the model's uniform layer, and may not be real. Up to 400 °C the film is etched as RuO4 in only some functionals (325 to 400 °C in RPBE), so that may be their error.", "rev-vdW-DF2": 225.0, "r²SCAN+rVV10": 200.0, "optB88-vdW": 175.0, "RPBE": 0.0}, {"member": "O2 and then H2", "note": "With shared crowding, 0 K. The precursor's own deposition leaves 150 K of rev-vdW-DF2's window if its carbon can also become graphite with no barrier. At 300 °C rev-vdW-DF2 favours solid C after Ru(CH2CHCH2)2(cod), by 0.76 eV an atom; and RuO2 after O2, by 0.68 eV an atom. The model keeps such atoms on top, for another dose to remove, so a real film may be less pure, or that solid. The precursor's carbon has no sink in the model's main runs, so any that stays shuts the face, and limits the growth by assumption. A lack of deposition by the precursor alone, or a window's upper end, is therefore no sign that it's stable. In the other limit, if its carbon can also become graphite with no barrier, which may be too easy, the precursor alone first goes on depositing at 350 °C in rev-vdW-DF2. Only bare C atoms and chains become graphite, so any other fragments can jam the face, and delay that by over 100 K. RuO2 leaves as fast as its vapour pressure in the model allows at 500 °C in RPBE. That rate is an upper bound, and the pressure can be several powers of ten off, so any etching, onset or end of growth there is unsure. At 300 °C in optB88-vdW the cycles don't settle, but swing, and their mean is given. Such swings need the model's uniform layer, and may not be real. Up to 400 °C the film is etched as RuO4 in only some functionals (350 to 400 °C in RPBE), so that may be their error.", "rev-vdW-DF2": 225.0, "r²SCAN+rVV10": 225.0, "optB88-vdW": 175.0, "RPBE": 0.0}, {"member": "O2 and then NH3", "note": "With shared crowding, 0 K. The precursor's own deposition leaves 25 K of rev-vdW-DF2's window if its carbon can also become graphite with no barrier. At 400 °C rev-vdW-DF2 favours solid C after Ru(CH2CHCH2)2(cod), by 0.53 eV an atom; and RuO2 after O2, by 0.59 eV an atom; and RuO2 after NH3, by 0.32 eV an atom. The model keeps such atoms on top, for another dose to remove, so a real film may be less pure, or that solid. The precursor's carbon has no sink in the model's main runs, so any that stays shuts the face, and limits the growth by assumption. A lack of deposition by the precursor alone, or a window's upper end, is therefore no sign that it's stable. In the other limit, if its carbon can also become graphite with no barrier, which may be too easy, the precursor alone first goes on depositing at 350 °C in rev-vdW-DF2. Only bare C atoms and chains become graphite, so any other fragments can jam the face, and delay that by over 100 K. RuO2 leaves as fast as its vapour pressure in the model allows at 500 °C in RPBE. That rate is an upper bound, and the pressure can be several powers of ten off, so any etching, onset or end of growth there is unsure. At 225 and 375 °C in rev-vdW-DF2; 450 °C in r²SCAN+rVV10; 375 to 400 °C in optB88-vdW the cycles don't settle, but swing, and their mean is given. Such swings need the model's uniform layer, and may not be real. Up to 400 °C the film is etched as RuO4 in only some functionals (350 to 400 °C in RPBE), so that may be their error.", "rev-vdW-DF2": 50.0, "r²SCAN+rVV10": 0.0, "optB88-vdW": 0.0, "RPBE": 0.0}, {"member": "O3", "note": "With shared crowding, 0 K. The precursor's own deposition leaves 0 K of rev-vdW-DF2's window if its carbon can also become graphite with no barrier. At 400 °C rev-vdW-DF2 favours solid C after Ru(CH2CHCH2)2(cod), by 0.53 eV an atom; and RuO2 after O3, by 0.73 eV an atom. The model keeps such atoms on top, for another dose to remove, so a real film may be less pure, or that solid. The precursor's carbon has no sink in the model's main runs, so any that stays shuts the face, and limits the growth by assumption. A lack of deposition by the precursor alone, or a window's upper end, is therefore no sign that it's stable. In the other limit, if its carbon can also become graphite with no barrier, which may be too easy, the precursor alone first goes on depositing at 350 °C in rev-vdW-DF2. Only bare C atoms and chains become graphite, so any other fragments can jam the face, and delay that by over 100 K. At 350 to 375 °C in rev-vdW-DF2; 400 °C in optB88-vdW the cycles don't settle, but swing, and their mean is given. Such swings need the model's uniform layer, and may not be real. Up to 400 °C the film is etched as RuO4 in only some functionals (350 to 400 °C in RPBE), so that may be their error.", "rev-vdW-DF2": 25.0, "r²SCAN+rVV10": 0.0, "optB88-vdW": 0.0, "RPBE": 0.0}, {"member": "O3 and then H2", "note": "With shared crowding, 0 K. The precursor's own deposition leaves 150 K of rev-vdW-DF2's window if its carbon can also become graphite with no barrier. At 300 °C rev-vdW-DF2 favours solid C after Ru(CH2CHCH2)2(cod), by 0.76 eV an atom; and RuO2 after O3, by 0.80 eV an atom. The model keeps such atoms on top, for another dose to remove, so a real film may be less pure, or that solid. The precursor's carbon has no sink in the model's main runs, so any that stays shuts the face, and limits the growth by assumption. A lack of deposition by the precursor alone, or a window's upper end, is therefore no sign that it's stable. In the other limit, if its carbon can also become graphite with no barrier, which may be too easy, the precursor alone first goes on depositing at 350 °C in rev-vdW-DF2. Only bare C atoms and chains become graphite, so any other fragments can jam the face, and delay that by over 100 K. At 300 °C in optB88-vdW the cycles don't settle, but swing, and their mean is given. Such swings need the model's uniform layer, and may not be real. Up to 400 °C the film is etched as RuO4 in only some functionals (350 to 400 °C in RPBE), so that may be their error.", "rev-vdW-DF2": 225.0, "r²SCAN+rVV10": 225.0, "optB88-vdW": 175.0, "RPBE": 0.0}, {"member": "chd", "note": "The precursor's carbon has no sink in the model's main runs, so any that stays shuts the face, and limits the growth by assumption. A lack of deposition by the precursor alone, or a window's upper end, is therefore no sign that it's stable. In the other limit, if its carbon can also become graphite with no barrier, which may be too easy, the precursor alone first goes on depositing at 350 °C in rev-vdW-DF2. Only bare C atoms and chains become graphite, so any other fragments can jam the face, and delay that by over 100 K.", "rev-vdW-DF2": 0.0, "r²SCAN+rVV10": 0.0, "optB88-vdW": 0.0, "RPBE": 0.0}], "agreement": {"margin": 25.0, "all methods but RPBE": {"on_each_member's_sign": {"agree": 3, "disagree": 0, "too_close_to_tell": 19}, "on_each_pair's_order": {"agree": 57, "disagree": 2, "too_close_to_tell": 172}}, "all methods": {"on_each_member's_sign": {"agree": 0, "disagree": 0, "too_close_to_tell": 22}, "on_each_pair's_order": {"agree": 0, "disagree": 2, "too_close_to_tell": 229}}, "r²SCAN+rVV10 against rev-vdW-DF2": {"on_each_member's_sign": {"agree": 5, "disagree": 0, "too_close_to_tell": 17}, "on_each_pair's_order": {"agree": 90, "disagree": 0, "too_close_to_tell": 141}, "mean_difference": -11.4, "mean_absolute_difference_as_percent_of_the_mean_size": 23.8, "mean_absolute_difference_in_changes_between_members_as_percent_of_their_mean_size": 22.4}, "optB88-vdW against rev-vdW-DF2": {"on_each_member's_sign": {"agree": 4, "disagree": 0, "too_close_to_tell": 18}, "on_each_pair's_order": {"agree": 69, "disagree": 2, "too_close_to_tell": 160}, "mean_difference": -17.0, "mean_absolute_difference_as_percent_of_the_mean_size": 40.5, "mean_absolute_difference_in_changes_between_members_as_percent_of_their_mean_size": 39.6}, "RPBE against rev-vdW-DF2": {"on_each_member's_sign": {"agree": 0, "disagree": 0, "too_close_to_tell": 22}, "on_each_pair's_order": {"agree": 0, "disagree": 0, "too_close_to_tell": 231}, "mean_difference": -47.7, "mean_absolute_difference_as_percent_of_the_mean_size": 100.0, "mean_absolute_difference_in_changes_between_members_as_percent_of_their_mean_size": 100.0}}}]}